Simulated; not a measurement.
{"property": "binding of a point defect to a dislocation", "host": "Mo", "host_structure": "bcc", "dislocation": "1/2⟨111⟩ edge dislocation", "burgers_vector": "1/2⟨111⟩, 2.71 Å long", "line": "⟨112⟩", "glide_plane": "{110}", "defect": "interstitial Mo", "series": ["Interstitials at the 1/2⟨111⟩ edge dislocation in Mo, by defect", "Interstitial Mo at the dislocations of Mo, by dislocation", "Interstitial Mo at the 1/2⟨111⟩ edge dislocation in bcc elements, by host"], "definition": "The defect's energy in the perfect crystal less that at its best place found at the core, each over the same cell without it, so that a positive value means attraction. The defect is defined by the atoms added and removed, and may take any shape.", "cell": "A periodic cell of 609 atoms, 7.7 Å long along the line, has two straight dislocations of opposite sign. Each lies 24 Å from the nearest other, and the cell was strained to cancel its mean normal stresses across the line, which leaves shear stresses of up to 0.1 GPa. One dislocation takes the defect.", "method": "Plane-wave PAW DFT in our DFT code, at 0 K, with no vibrations or spin–orbit coupling. Every run has a cutoff of 330 eV (the middle of its fade, and below the program's default for many elements) and Gaussian smearing of 0.25 eV. PBEsol relaxed the structures, at its own lattice. The values in r²SCAN and RPBE are single points on those, scaled to each one's own volume. Each supercell's energy follows our DFT code's search for lower electronic states, magnetic ones included. The reference is a perfect supercell of 216 atoms with the same length along the line. Forces are under 0.02 eV/Å, with the atoms over 11 Å across the line from the defect held, on a 1×1×2 k-mesh that is shifted by a quarter step. Half-shifted meshes of 2×2×8 and 3×3×8 in the two cells, run from the same moments with no new search, change PBEsol's binding by +0.37 eV, which is added to each method's value. They also decide between places within 0.08 eV.", "search": "At the core the learned potential PET-MAD made 96 relaxations, from unlike hollows and other places and from random leaps. DFT relaxed 3 structures: the lowest of those. The perfect crystal was searched likewise, with 3 in DFT.", "known_errors": "This kind of calculation narrowly missed its check against measurements. r²SCAN gave 9 of 13 bindings within a factor of 1.5 (median error 18%), while H in Al, N in Fe, O in Ta and Ag in Al were 36 to 70% too weak. Differences between like cases had 13 of 16 signs right, but a median error of 53%, where 50% was allowed. That covers only the hosts Al, Fe, Ni, Cu, Ag, Ta and W. In a test with embedded-atom potentials, this cell bound a vacancy 6% more strongly in W and 2% more strongly in Fe than a cell over twice as wide. In 5 DFT repeats, a line at least half as long again changed the binding by 0.015 eV (3%) on average. In 11 random cases, a search twice as wide and from another seed changed none by over 0.03 eV (3%). On nine bindings in Al, Cu, Mo and W, eight of them in smaller cells, r²SCAN in VASP differed by 0.012 eV (2%) on average, and by at most 0.035 eV (9%). On 27 in Al, Nb and Ta it differed by 0.029 eV (4%) on average, and most for Fe, whose moments differed too: by 0.12 eV (14%) in Ta, and by 0.23 eV in Nb, where our DFT code found no binding. In 58 tests of r²SCAN, PBEsol and RPBE on small cells, these settings gave forces within 0.5% of those at 600 eV with the default cores.", "doubts": ["Some of these results are doubtful; see the notes after them."], "binding_energy_eV": {"PBEsol": 6.52, "r²SCAN": 6.67, "RPBE": 6.25}, "agreement": "All find attraction. They span 0.42 eV, or 6% of their mean size.", "by_place": {"about": "PBEsol's binding at each unlike place that it relaxed, on the relaxations' mesh, plus the finer meshes' change of the best place's binding. So the other rows can be 0.1 eV off.", "columns": ["x from the core's middle (Å)", "y", "the clean site's volume (% over the crystal's)", "nearest atoms", "binding (eV)"], "rows": [[0.5, 1.6, 9.6, "a central Mo with 9 Mo at 2.35–2.99 Å", 6.52], [-0.6, 1.6, 6.7, "a central Mo with 9 Mo at 2.35–2.98 Å", 6.5]]}, "structures_in_PBEsol": {"about": "Of the main states. Atoms are given in Å from the middle of the defect, with z along the line, and at the core y normal to {110}. The crystal's nearest neighbours are 2.71 Å apart. An interstitial's clean site is the six nearest atoms of the clean cell.", "clean_core": {"atoms_unlike_the_crystal's_by_common_neighbour_analysis_in_7.67_ang_of_line": {"other": 12}}, "at_the_core": {"ang_from_the_core's_middle": 1.7, "side": "away from the extra half-plane (stretched)", "clean_site's_Voronoi_volume_percent_over_the_crystal's": 9.6, "nearest_atoms": "a central Mo with 9 Mo at 2.35–2.99 Å", "host_atoms_that_moved_over_0.3_bonds": 2, "moment_added_to_the_cell_muB": 0.0, "atoms": ["Mo 0.11 0.00 -0.01", "Mo -2.24 -0.02 0.14", "Mo 2.52 0.07 0.06", "Mo -0.25 2.29 -1.24", "Mo -0.68 -2.26 1.35", "Mo -0.46 0.18 2.70", "Mo 1.00 -2.25 -1.22", "Mo 0.81 2.27 1.36", "Mo 1.10 0.14 -2.58", "Mo -1.49 -2.22 -1.22", "Mo 1.81 -2.15 1.36", "Mo -2.25 2.30 1.38", "Mo -2.51 0.17 -2.55", "Mo 2.77 2.35 -1.24"]}, "in_the_perfect_crystal": {"nearest_atoms": "10 Mo at 1.02–3.02 Å from the defect's middle", "host_atoms_that_moved_over_0.3_bonds": 1, "moment_added_to_the_cell_muB": 0.0, "atoms": ["Mo 0.66 -0.01 0.77", "Mo -0.68 0.01 -1.01", "Mo -0.93 -2.27 1.09", "Mo -0.93 2.27 1.10", "Mo 0.92 2.27 -1.33", "Mo 0.92 -2.27 -1.34", "Mo -1.89 0.00 2.13", "Mo 3.00 0.00 -0.09", "Mo -3.01 0.00 -0.15", "Mo 1.87 0.00 -2.36", "Mo 1.87 2.30 1.22", "Mo 1.88 -2.30 1.23", "Mo 1.07 0.00 3.03", "Mo -1.89 -2.30 -1.46", "Mo -1.89 2.30 -1.46", "Mo -1.08 0.00 -3.27"]}}, "notes_on_the_results": {"doubts": ["A self-interstitial's strain reaches much farther than those of the solutes on which the cells were tested. A dislocation with an edge component can absorb it as a step of climb, so the value is for one in each cell's length of line."]}, "run_times": ["PBEsol relaxation of the host alone in the dipole's cell, with a search for lower electronic states, in our DFT code (609 atoms): 185 s on one H200.", "a search of a defect's sites and shapes, with the learned potential PET-MAD, 2 runs (216 to 609 atoms): 295 to 329 s each on 16 vCPUs (AMD EPYC, Intel Xeon).", "PBEsol relaxation of the defect in the dipole's cell, with a search for lower electronic states, in our DFT code, 3 runs (610 atoms): 170 to 174 s each on one H200.", "PBEsol single point of the host alone in the dipole's cell, on a finer mesh, in our DFT code (609 atoms): 98 s on one H100.", "PBEsol single point of the defect in the dipole's cell, on a finer mesh, in our DFT code, 2 runs (610 atoms): 93 to 99 s each on one H200.", "r²SCAN single point of the defect in the dipole's cell, with a search for lower electronic states, in our DFT code (610 atoms): 344 s on one H200.", "r²SCAN single point of the host alone in the dipole's cell, with a search for lower electronic states, in our DFT code (609 atoms): 339 s on one H100.", "RPBE single point of the defect in the dipole's cell, with a search for lower electronic states, in our DFT code (610 atoms): 144 s on one H200.", "RPBE single point of the host alone in the dipole's cell, with a search for lower electronic states, in our DFT code (609 atoms): 151 s on one H200.", "PBEsol relaxation of the host alone in the perfect supercell, with a search for lower electronic states, in our DFT code (216 atoms): 730 s on 16 vCPUs (AMD EPYC).", "PBEsol relaxation of the defect in the perfect supercell, with a search for lower electronic states, in our DFT code, 3 runs (217 atoms): 808 to 1,016 s each on 16 vCPUs (AMD EPYC).", "PBEsol single point of the host alone in the perfect supercell, on a finer mesh, in our DFT code (216 atoms): 25 s on one H200.", "PBEsol single point of the defect in the perfect supercell, on a finer mesh, in our DFT code, 2 runs (217 atoms): 27 to 29 s each on one H100.", "r²SCAN single point of the defect in the perfect supercell, with a search for lower electronic states, in our DFT code (217 atoms): 1,999 s on 16 vCPUs (AMD EPYC).", "r²SCAN single point of the host alone in the perfect supercell, with a search for lower electronic states, in our DFT code (216 atoms): 1,361 s on 16 vCPUs (AMD EPYC).", "RPBE single point of the defect in the perfect supercell, with a search for lower electronic states, in our DFT code (217 atoms): 1,003 s on 16 vCPUs (AMD EPYC).", "RPBE single point of the host alone in the perfect supercell, with a search for lower electronic states, in our DFT code (216 atoms): 723 s on 16 vCPUs (AMD EPYC)."]}